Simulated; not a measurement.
{"formula": "Cs2NaYSb2", "space_group": "Ibam", "property": "orbital make-up of the electronic states", "method": {"name": "r²SCAN+rVV10, with Löwdin's projections of the states", "program": "our DFT code", "known_error": "In our tests on 61 crystals, our DFT code and VASP agreed within 0.05 eV on a centre and 1 point on a share nine times in ten, but another choice of orbitals often changes a share by 10 to 60% of itself, and typically moves a centre by 0.1 eV, or by 0.3 for an early metal's d and 0.7 for a metal's p."}, "notes": ["Our DFT code projects the states on free atoms' orbitals, made orthogonal by Löwdin's method, and our own script averages over energy, so counts and shares are approximate.", "A shell's centre is the mean energy of the middle 80% of its filled states, over all its element's atoms, and its marks are the means around their 10% and 90% points. Its count includes its share of the bonds, so a formally empty shell has one too.", "Energies are from the valence-band top, and states are counted down to −17 eV. A shell may have gaps between its marks, so its centre is a mean and needn't be a level. Weight in a distant band can pull a mark far out, and the centre too.", "The shares of the highest filled and the lowest empty state are means over any states that are degenerate with them. Those within 0.3 eV can differ, since a flatter band nearby can outweigh that state.", "The rest of the states lies in shells that aren't named, such as most elements' outer s, or in no orbital, as between the atoms. At the lowest empty state it is so large that the named shells are a poor description. Most metals' empty p shells aren't projected on, so their neighbours' counts and shares take in part of that weight.", "The empty d shell of Cs isn't projected on, so the other atoms' shares take in part of that weight.", "The d shell of Y is wide enough to take in part of the neighbours' states, so its weight in the filled states can be too high.", "These states are calculated without spin–orbit coupling, which would split Cs 5p and Sb 5p.", "The remaining notes are on the crystal's structure and ground state.", "The gap in r²SCAN+rVV10 is typically 20 to 30% too narrow, by our tests."], "values": {"filled_shells": {"Cs 5p": {"electrons_per_atom": 6.0, "centre_eV": -9.46, "lower_mark_eV": -9.7, "upper_mark_eV": -9.2}, "Y 4d": {"electrons_per_atom": 1.9, "centre_eV": null, "lower_mark_eV": null, "upper_mark_eV": -0.6}, "Sb 5s": {"electrons_per_atom": 1.7, "centre_eV": -7.83, "lower_mark_eV": -8.4, "upper_mark_eV": -7.5}, "Sb 5p": {"electrons_per_atom": 4.4, "centre_eV": -0.98, "lower_mark_eV": -1.9, "upper_mark_eV": -0.5}}, "shares_within_0.3_eV_of_the_valence_band_top_percent": {"Sb 5p": 90, "Y 4d": 4, "the rest": 6}, "shares_within_0.3_eV_of_the_conduction_band_bottom_percent": {"Y 4d": 70, "Sb 5p": 6, "Sb 5s": 1, "the rest": 23}, "shares_of_the_highest_filled_state_percent": {"Sb 5p": 95, "the rest": 5}, "shares_of_the_lowest_empty_state_percent": {"Y 4d": 50, "the rest": 50}}, "structure": {"cell": {"a": 7.566, "b": 17.313, "c": 7.56}, "sites": [["Cs", "8j", 0.2158, 0.1799, 0], ["Na", "4a", 0, 0, 0.25], ["Y", "4b", 0.5, 0, 0.25], ["Sb", "8j", 0.2267, 0.4059, 0]], "relaxed_in": "r²SCAN+rVV10", "starting_structure": "a guess, made by putting other elements into another crystal's structure, and relaxing or resizing it with learned potentials"}, "ground_state": {"method": "r²SCAN+rVV10", "program": "our DFT code", "energy_above_hull_meV_per_atom": 0, "magnetic_order": "none"}, "notes_on_the_results": {"notes": ["Part of Y 4d lies far down, among the s bands, which pull its lower mark down to −6.4 eV, and can pull its centre too, which comes out at −1.43 eV, so neither is given as a value.", "The highest energy at which Cs 5p holds most of the states is −9.24 eV, and the next band begins 0.90 eV above that."]}, "run_times": {"this_property": ["Our DFT code, r²SCAN+rVV10 single point with density of states (12 atoms, 4×4×4 k-mesh, 8×8×8 k-mesh for the density of states): 37 s on 16 vCPUs (Intel Xeon)."]}}